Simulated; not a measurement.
{"material": "Pmmn Cu₃Ge(001) on P4/nmm ThOS(001)", "family": "metals on semiconductors and insulators", "design": {"substrate": "ThOS", "film": "Cu3Ge", "fit": 1}, "method": "One abrupt interface between two stoichiometric slabs in vacuum, at 0 K, with the film strained to the substrate. Indices are on the axes of each space group's standard setting. Each crystal was relaxed beforehand in r²SCAN+rVV10 in VASP. The learned potential PET-MAD ranked its faces and endings, and with D3 chose the arrangement, and but for magnetic metals and some other magnets set the film's thinning and inner displacements and each slab's far face, which DFT holds as they are. r²SCAN+rVV10 in our DFT code (PAW, 480 eV, dipole correction) relaxed up to 6 Å on each side of the interface, and the same atoms of each slab alone, for up to three pairs of endings. The values are those of the pair with the highest work of separation less the cost of its two cuts, which is the potential's less what the bare slabs gain in DFT. Band edges are those of the unstrained bulk crystals in HSE06, plus any spin–orbit shift from r²SCAN in VASP, lined up by the atoms' potentials in each slab's middle, and followed to the interface along any field there.", "check_against_measurements": {"summary": "The barriers were compared with published measurements on 249 pairs, whatever face was measured and with a pair's two barriers related by its measured gap, and were 0.45 eV off for electrons and 0.53 for holes (root mean square), with the largest misses on wide gaps. Their differences between two substrates under one metal beat predicting none, though for electrons only narrowly without the gaps of over 5 eV, but those between two metals on one substrate didn't: they were 0.44 eV off against 0.38, though 70% of those measured at 0.2 eV or more had the right sign. The works were compared with those of 62 pairs, mostly from liquid drops on ceramics or glass and then raised by 28% (the median by which the solid metals' calculated surface energies exceed their liquids' measured surface tensions), and were 0.76 J/m² too high on average, most of all on nitrides, SiC and diamond, and their differences were worse than predicting none (1.04 against 0.54 J/m²). The dipole is unchecked. Where two metals' barriers were calculated to differ by 0.65 eV or more, the measured difference was typically a third of that, so a ranking of metals is the calculation's, and may not hold in real contacts. The 25 electron barriers that were calculated at 0.6 eV or less, with 1.5 eV or more for holes, were 0.5 eV too low on average. About a fifth of the library was added after this comparison: most of its magnets, ordered alloys and semimetals, every crystal of over 24 atoms, and those with Pr, Nd or a noble gas. Eleven electron barriers with those metals, seven of them Cr's, were then 0.77 eV off, or 0.43 without Cr on BN, which was 2.2 eV too low. Three more were stopped unfinished.", "properties": {"electron barrier": {"bar": "missed, with an error in a change of substrate of 0.63 eV, against a bar of 0.40 and 1.31 for predicting no change", "least_change_taken_as_resolved": "0.65 eV"}, "hole barrier": {"bar": "missed, with an error in a change of substrate of 0.80 eV, against a bar of 0.40 and 1.71 for predicting no change", "least_change_taken_as_resolved": "0.8 eV"}}, "failed": {"a barrier's change between two metals on one substrate": "an error of 0.44 eV, against a bar of 0.40 and 0.38 for predicting no change", "work of separation": "an error in a change of 1.04 J/m², against a bar of 0.45 and 0.54 for predicting no change"}}, "known_limit": "Against measurements of liquid metals on crystals with a gap, this method's works of separation did worse than predicting no change. They are those of ideal, clean faces, and can be many times the measured ones, above all on diamond, SiC and nitrides.", "warnings": ["Nothing tests how far the two crystals would react in time, or whether this interface could be grown. Other faces, endings or oxygen contents can give very different values."], "caution": "Some of these results are doubtful; see the notes after them.", "substrate": {"formula": "ThOS", "space_group": "P4/nmm", "lattice_lengths_A": [3.967, 3.967, 6.753], "face": "(001)", "cells_in_the_ending": 1, "outer_planes_before_relaxing": "S, Th at 1.1 Å, O₂ at 2.4 Å", "on_the_relaxed_bare_face": "each element's outermost atom lies at a depth of 0.0 Å for S, 1.2 Å for Th and 2.5 Å for O", "hse06_gap_eV": 1.85, "r2scan_rvv10_gap_without_spin_orbit_coupling_eV": 1.46, "spin_orbit_coupling_included": true, "bare_ionisation_energy_eV": 6.82, "bare_electron_affinity_eV": 4.98}, "film": {"formula": "Cu3Ge", "space_group": "Pmmn", "lattice_lengths_A": [4.158, 5.218, 4.519], "face": "(001)", "cells_in_the_ending": 1, "outer_planes_before_relaxing": "Cu₂, CuGe at 0.8 Å, CuGe at 2.3 Å", "on_the_relaxed_bare_face": "each element's outermost atom lies at a depth of 0.0 Å for Cu and 0.4 Å for Ge", "note": "The lattice lengths are the unstrained crystal's, and the bare levels the strained film's.", "bare_work_function_eV": 4.59}, "fit": "3 cells of Cu₃Ge(001) on 4 of ThOS(001), with [100] along [100], in 62.9 Å² and 168 atoms; the film is strained by +1.4% and −4.6% in the plane and +2.4% along its normal", "values": {"electron_barrier_eV": -0.22, "hole_barrier_eV": 2.07, "work_of_separation_J_per_m2": 1.03, "shortest_distance_across_A": 2.25, "interface_dipole_eV": -0.17}, "standard_errors": {"electron_barrier_eV": 0.22, "hole_barrier_eV": 0.22, "interface_dipole_eV": 0.22}, "definitions": {"electron_barrier_eV": "The substrate's conduction edge less the Fermi level.", "hole_barrier_eV": "The Fermi level less the substrate's valence edge.", "work_of_separation_J_per_m2": "The energy to part the interface into two relaxed slabs, with the film still strained.", "shortest_distance_across_A": "The shortest distance between an atom of the substrate and one of the film.", "interface_dipole_eV": "How far joining raises the film's levels against the substrate's, from where a common vacuum level puts them.", "standard_errors": "Rough allowances for tied endings, a field in a slab, charge in r²SCAN's bands or a semimetal's gap on the k-mesh. They aren't statistical, and leave out the method's own error."}, "search": ["the learned potential PET-MAD, with D3's dispersion, relaxed 32 placings of 2 pairs of endings, and has a work of separation of 1.25 J/m² for this one", "ThOS ends, before relaxing and in one cell of its face, in S, Th at 1.1 Å, O₂ at 2.4 Å", "Cu₃Ge ends, before relaxing and in one cell of its face, in Cu₂, CuGe at 0.8 Å, CuGe at 2.3 Å"], "other_endings": ["in the same DFT with Cu₃Ge ending in CuGe, Cu₂ at 0.8 Å, Cu₂ at 2.3 Å, CuGe at 3.0 Å, which ranks 0.20 J/m² behind: electron barrier −0.27 eV, hole barrier 2.12 eV, dipole −0.05 eV and work of separation 0.74 J/m², with a bare work function of 4.66 eV for Cu₃Ge and Cu–S nearest across (its joined cell's furthest atom, of Ge, moved 0.30 Å; less sure, for charge in r²SCAN's own bands and a negative barrier)"], "bonding": "shortest distance across 2.25 Å (Cu–S, the film's atom first); contacts within 1.17 times their covalent radii and 0.7 Å of both atoms' shortest: Cu–S 9.5 per nm² at 2.25–2.41 Å", "structure": {"cell_A": [[3.967, 0.0, 0.0], [0.0, 15.868, 0.0], [0.0, 0.0, 53.76]], "symbols": "S Th O O Th S S Th O O Th S S Th O O Th S S Th O O Th S S Th O O Th S S Th O O Th S S Th O O Th S S Th O O Th S S Th O O Th S S Th O O Th S S Th O O Th S S Th O O Th S S Th O O Th S S Th O O Th S S Th O O Th S S Th O O Th S Cu Cu Ge Cu Cu Ge Cu Cu Cu Cu Ge Cu Cu Ge Cu Cu Cu Cu Ge Cu Cu Ge Cu Cu Cu Cu Ge Cu Cu Ge Cu Cu Cu Cu Ge Cu Cu Ge Cu Cu Cu Cu Ge Cu Cu Ge Cu Cu Cu Cu Ge Cu Cu Ge Cu Cu Cu Cu Ge Cu Cu Ge Cu Cu Cu Cu Ge Cu Cu Ge Cu Cu", "substrate_atoms": 96, "positions_from_the_learned_potential_A": [[1.98, 0.0, 7.3], [3.97, 1.98, 8.43], [0.0, 0.0, 9.76], [1.99, 1.98, 9.76], [1.98, 0.0, 11.1], [0.0, 1.98, 12.19], [1.98, 0.0, 14.06], [0.0, 1.98, 15.15], [0.0, 0.0, 16.5], [1.98, 1.98, 16.5], [1.98, 0.0, 17.85], [0.0, 1.98, 18.94], [1.98, 0.0, 20.81], [0.0, 1.98, 21.9], [0.0, 0.0, 23.25], [1.98, 1.98, 23.25], [1.98, 0.0, 24.6], [0.0, 1.98, 25.69], [1.98, 0.0, 27.57], [3.97, 1.98, 28.61], [0.0, 15.84, 30.01], [1.99, 1.98, 29.97], [1.98, 0.01, 31.3], [0.0, 2.01, 32.32], [1.98, 3.97, 7.3], [3.97, 5.95, 8.43], [0.0, 3.97, 9.76], [1.99, 5.95, 9.76], [1.98, 3.97, 11.1], [0.0, 5.95, 12.19], [1.98, 3.97, 14.06], [0.0, 5.95, 15.15], [0.0, 3.97, 16.5], [1.98, 5.95, 16.5], [1.98, 3.97, 17.85], [0.0, 5.95, 18.94], [1.98, 3.97, 20.81], [0.0, 5.95, 21.9], [0.0, 3.97, 23.25], [1.98, 5.95, 23.25], [1.98, 3.97, 24.6], [0.0, 5.95, 25.69], [1.98, 3.97, 27.57], [3.97, 5.95, 28.61], [0.0, 3.98, 29.98], [1.99, 5.95, 29.99], [1.98, 3.97, 31.28], [0.01, 5.95, 32.46], [1.98, 7.94, 7.3], [3.97, 9.92, 8.43], [0.0, 7.93, 9.76], [1.99, 9.92, 9.76], [1.98, 7.94, 11.1], [0.0, 9.92, 12.19], [1.98, 7.93, 14.06], [0.0, 9.92, 15.15], [0.0, 7.93, 16.5], [1.98, 9.92, 16.5], [1.98, 7.93, 17.85], [0.0, 9.92, 18.94], [1.98, 7.93, 20.81], [0.0, 9.92, 21.9], [0.0, 7.93, 23.25], [1.98, 9.92, 23.25], [1.98, 7.93, 24.6], [0.0, 9.92, 25.69], [1.98, 7.93, 27.57], [3.97, 9.92, 28.61], [0.0, 7.92, 29.98], [1.99, 9.92, 29.97], [1.99, 7.94, 31.28], [0.0, 9.89, 32.32], [1.98, 11.9, 7.3], [3.97, 13.88, 8.43], [0.0, 11.9, 9.76], [1.99, 13.88, 9.76], [1.98, 11.9, 11.1], [0.0, 13.88, 12.19], [1.98, 11.9, 14.06], [0.0, 13.88, 15.15], [0.0, 11.9, 16.5], [1.98, 13.88, 16.5], [1.98, 11.9, 17.85], [0.0, 13.88, 18.94], [1.98, 11.9, 20.81], [0.0, 13.88, 21.9], [0.0, 11.9, 23.25], [1.98, 13.88, 23.25], [1.98, 11.9, 24.6], [0.0, 13.88, 25.69], [1.98, 11.9, 27.57], [3.97, 13.88, 28.62], [0.0, 11.92, 30.01], [1.99, 13.88, 30.03], [1.98, 11.89, 31.3], [0.01, 13.88, 32.56], [2.0, 9.91, 46.46], [2.0, 7.26, 46.46], [0.01, 8.58, 46.04], [0.01, 11.23, 45.88], [2.0, 8.58, 44.28], [2.0, 11.23, 44.27], [0.01, 9.9, 43.62], [0.01, 7.27, 43.62], [2.0, 9.9, 42.07], [2.0, 7.26, 42.07], [0.02, 8.58, 41.38], [0.02, 11.23, 41.33], [2.0, 8.58, 39.82], [2.0, 11.23, 39.77], [0.01, 9.91, 39.04], [0.01, 7.26, 39.09], [2.0, 9.9, 37.5], [2.0, 7.28, 37.58], [0.01, 8.57, 36.79], [0.01, 11.24, 36.75], [2.0, 8.53, 35.25], [2.0, 11.26, 35.2], [0.01, 9.89, 34.56], [0.01, 7.24, 34.5], [2.0, 4.62, 46.46], [2.0, 1.97, 46.46], [0.01, 3.29, 46.04], [0.01, 5.94, 45.88], [2.0, 3.29, 44.28], [2.0, 5.94, 44.27], [0.01, 4.61, 43.62], [0.01, 1.98, 43.62], [2.0, 4.61, 42.07], [2.0, 1.97, 42.07], [0.02, 3.29, 41.38], [0.02, 5.94, 41.33], [2.0, 3.29, 39.82], [2.0, 5.94, 39.77], [0.01, 4.61, 39.09], [0.01, 1.96, 39.03], [2.0, 4.61, 37.58], [2.0, 1.98, 37.49], [0.01, 3.32, 36.8], [0.01, 5.95, 36.83], [2.0, 3.36, 35.25], [2.0, 5.94, 35.33], [0.01, 4.65, 34.5], [0.01, 2.0, 34.56], [2.0, 15.2, 46.46], [2.0, 12.55, 46.46], [0.01, 13.87, 46.04], [0.01, 0.65, 45.88], [2.0, 13.87, 44.28], [2.0, 0.65, 44.27], [0.01, 15.19, 43.62], [0.01, 12.55, 43.62], [2.0, 15.19, 42.07], [2.0, 12.55, 42.07], [0.02, 13.87, 41.38], [0.02, 0.65, 41.33], [2.0, 13.87, 39.82], [2.0, 0.65, 39.77], [0.02, 15.21, 39.07], [0.01, 12.54, 39.07], [2.0, 15.22, 37.55], [2.0, 12.53, 37.56], [0.02, 13.87, 36.87], [0.02, 0.64, 36.75], [2.0, 13.88, 35.36], [2.0, 0.63, 35.2], [0.01, 15.19, 34.53], [0.01, 12.56, 34.52]], "relaxed_positions_A": [[1.98, 0.0, 7.3], [3.97, 1.98, 8.43], [0.0, 0.0, 9.76], [1.99, 1.98, 9.76], [1.98, 0.0, 11.1], [0.0, 1.98, 12.19], [1.98, 0.0, 14.06], [0.0, 1.98, 15.15], [0.0, 0.0, 16.5], [1.98, 1.98, 16.5], [1.98, 0.0, 17.85], [0.0, 1.98, 18.94], [1.98, 0.0, 20.81], [0.0, 1.98, 21.9], [0.0, 0.0, 23.25], [1.98, 1.98, 23.25], [1.98, 0.0, 24.6], [0.0, 1.98, 25.69], [1.98, 0.0, 27.57], [3.97, 1.99, 28.61], [0.0, 15.84, 29.99], [1.98, 1.98, 29.97], [1.98, 0.0, 31.3], [0.0, 1.97, 32.32], [1.98, 3.97, 7.3], [3.97, 5.95, 8.43], [0.0, 3.97, 9.76], [1.99, 5.95, 9.76], [1.98, 3.97, 11.1], [0.0, 5.95, 12.19], [1.98, 3.97, 14.06], [0.0, 5.95, 15.15], [0.0, 3.97, 16.5], [1.98, 5.95, 16.5], [1.98, 3.97, 17.85], [0.0, 5.95, 18.94], [1.98, 3.97, 20.81], [0.0, 5.95, 21.9], [0.0, 3.97, 23.25], [1.98, 5.95, 23.25], [1.98, 3.97, 24.6], [0.0, 5.95, 25.69], [1.98, 3.97, 27.57], [3.97, 5.95, 28.62], [0.0, 3.98, 30.0], [1.98, 5.95, 30.01], [1.98, 3.96, 31.33], [0.0, 5.95, 32.48], [1.98, 7.94, 7.3], [3.97, 9.92, 8.43], [0.0, 7.93, 9.76], [1.99, 9.92, 9.76], [1.98, 7.94, 11.1], [0.0, 9.92, 12.19], [1.98, 7.93, 14.06], [0.0, 9.92, 15.15], [0.0, 7.93, 16.5], [1.98, 9.92, 16.5], [1.98, 7.93, 17.85], [0.0, 9.92, 18.94], [1.98, 7.93, 20.81], [0.0, 9.92, 21.9], [0.0, 7.93, 23.25], [1.98, 9.92, 23.25], [1.98, 7.93, 24.6], [0.0, 9.92, 25.69], [1.98, 7.93, 27.57], [3.97, 9.91, 28.61], [0.0, 7.92, 30.0], [1.98, 9.92, 29.97], [1.98, 7.94, 31.33], [0.0, 9.93, 32.32], [1.98, 11.9, 7.3], [3.97, 13.88, 8.43], [0.0, 11.9, 9.76], [1.99, 13.88, 9.76], [1.98, 11.9, 11.1], [0.0, 13.88, 12.19], [1.98, 11.9, 14.06], [0.0, 13.88, 15.15], [0.0, 11.9, 16.5], [1.98, 13.88, 16.5], [1.98, 11.9, 17.85], [0.0, 13.88, 18.94], [1.98, 11.9, 20.81], [0.0, 13.88, 21.9], [0.0, 11.9, 23.25], [1.98, 13.88, 23.25], [1.98, 11.9, 24.6], [0.0, 13.88, 25.69], [1.98, 11.9, 27.57], [3.97, 13.88, 28.6], [0.0, 11.93, 29.99], [1.98, 13.88, 30.01], [1.98, 11.9, 31.3], [0.0, 13.88, 32.52], [1.99, 9.91, 46.55], [1.99, 7.26, 46.55], [0.01, 8.59, 46.13], [0.01, 11.23, 45.96], [1.99, 8.59, 44.37], [1.99, 11.23, 44.36], [0.01, 9.9, 43.71], [0.01, 7.27, 43.7], [1.99, 9.91, 42.15], [1.99, 7.27, 42.15], [0.01, 8.59, 41.47], [0.01, 11.23, 41.42], [2.0, 8.59, 39.91], [1.99, 11.23, 39.85], [0.01, 9.91, 39.1], [0.01, 7.27, 39.14], [1.99, 9.9, 37.57], [1.99, 7.3, 37.65], [0.01, 8.57, 36.81], [0.01, 11.23, 36.79], [1.99, 8.53, 35.28], [1.99, 11.26, 35.25], [0.01, 9.87, 34.57], [0.01, 7.23, 34.51], [1.99, 4.62, 46.55], [1.99, 1.97, 46.55], [0.01, 3.3, 46.13], [0.01, 5.94, 45.96], [1.99, 3.3, 44.37], [1.99, 5.94, 44.36], [0.01, 4.61, 43.71], [0.01, 1.98, 43.7], [1.99, 4.62, 42.15], [1.99, 1.98, 42.15], [0.01, 3.3, 41.47], [0.01, 5.94, 41.42], [2.0, 3.3, 39.91], [1.99, 5.94, 39.85], [0.01, 4.62, 39.14], [0.01, 1.97, 39.1], [1.99, 4.59, 37.65], [1.99, 1.98, 37.57], [0.01, 3.32, 36.81], [0.01, 5.94, 36.88], [2.0, 3.36, 35.28], [1.99, 5.94, 35.39], [0.01, 4.66, 34.51], [0.01, 2.02, 34.57], [1.99, 15.2, 46.55], [1.99, 12.55, 46.55], [0.01, 13.88, 46.13], [0.01, 0.65, 45.96], [1.99, 13.88, 44.37], [1.99, 0.65, 44.36], [0.01, 15.19, 43.71], [0.01, 12.56, 43.7], [1.99, 15.19, 42.15], [1.99, 12.56, 42.15], [0.01, 13.88, 41.47], [0.01, 0.65, 41.42], [2.0, 13.88, 39.91], [1.99, 0.65, 39.85], [0.01, 15.21, 39.12], [0.01, 12.54, 39.12], [1.99, 15.24, 37.62], [1.99, 12.52, 37.62], [0.01, 13.88, 36.89], [0.01, 0.66, 36.79], [2.0, 13.88, 35.43], [1.99, 0.63, 35.25], [0.01, 15.17, 34.54], [0.01, 12.59, 34.54]], "largest_force_eV_per_A": 0.017}, "notes_on_the_results": {"warnings": ["The Fermi level has reached r²SCAN's own conduction band, whose carriers hold it back, so the barriers are less sure. The edges are read just behind the relaxed atoms.", "A negative barrier's size isn't reliable, since the edges were corrected after the charge had settled, and the k-mesh misses the band's extremum. It means that there is little or no barrier, and that the other is about the gap."]}, "run_times": ["structure search with the learned potential PET-MAD and D3 (168 atoms): 189 s on 16 vCPUs (AMD EPYC).", "r²SCAN+rVV10 potentials and edges of a bulk crystal in our DFT code (6 atoms): 9 s on 16 vCPUs (Intel Xeon).", "HSE06 band edges of a bulk crystal in our DFT code (6 atoms): 6 s on 16 vCPUs (AMD EPYC).", "r²SCAN+rVV10 relaxation of a slab in our DFT code, 5 runs (72 to 168 atoms): 157 to 1,034 s each on 16 vCPUs (Intel Xeon).", "r²SCAN+rVV10 single point of a slab in our DFT code, 2 runs (168 atoms): 210 to 329 s each on 60 vCPUs (Intel Xeon).", "r²SCAN+rVV10 single point of a slab in our DFT code, 3 runs (72 to 96 atoms): 123 to 158 s each on 16 vCPUs (Intel Xeon)."]}